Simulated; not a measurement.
{"series": "Pairs of F on a site of O with a defect on a site of Sc in bixbyite Sc2O3, at the charge 0", "what_changes": "the partner", "about": "These values are gathered from the members' own records, and the series may have further members that aren't given here. A pair of members is compared in the methods that have both. The methods disagree on it if two put it in opposite orders, each by more than any stated margin, and it's otherwise too close to tell if one is within that margin. Signs are counted likewise. A percentage is null where the mean size is within the margin. Agreement between methods doesn't show that they're right.", "quantities": [{"quantity": "the relaxation volume, in Å³", "methods_and_checks": ["Plane-wave PAW DFT, from supercells' stresses, with each method on its own lattice. Against measurements, and as a share of their mean size, HSE06 missed the volumes of 12 dopants in Si, Ge, GaAs and diamond by 20% on average, the pressure shifts of 16 levels in Si, Ge, GaAs and InP by 19%, and the traceless dipoles of 6 defects in Si and diamond by 26%, with every clear sign right. Most of those levels' shifts are largely the band's own. No other host was checked, and so no oxide or nitride."], "members": [{"member": "Al on a site of Sc", "HSE06": -5.4, "DD-r²SCAN": -5.8, "r²SCAN": -5.5}, {"member": "Mg on a site of Sc", "HSE06": -0.9, "DD-r²SCAN": -1.3, "r²SCAN": -1.2}, {"member": "Zr on a site of Sc", "HSE06": 7.2, "DD-r²SCAN": 7.0, "r²SCAN": 7.2}], "agreement": {"margin": 0.7, "all methods": {"on_each_member's_sign": {"agree": 3, "disagree": 0}, "on_each_pair's_order": {"agree": 3, "disagree": 0}}, "DD-r²SCAN against HSE06": {"on_each_member's_sign": {"agree": 3, "disagree": 0}, "on_each_pair's_order": {"agree": 3, "disagree": 0}, "mean_difference": -0.333, "mean_absolute_difference_as_percent_of_the_mean_size": 7.4, "mean_absolute_difference_in_changes_between_members_as_percent_of_their_mean_size": 1.6}, "r²SCAN against HSE06": {"on_each_member's_sign": {"agree": 3, "disagree": 0}, "on_each_pair's_order": {"agree": 3, "disagree": 0}, "mean_difference": -0.133, "mean_absolute_difference_as_percent_of_the_mean_size": 3.0, "mean_absolute_difference_in_changes_between_members_as_percent_of_their_mean_size": 2.4}}}]}